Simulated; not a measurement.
{"formula": "Sc2SeO6", "space_group": "P321", "property": "effective masses", "method": {"name": "r²SCAN without spin–orbit coupling or phonons, as the bare bands' conductivity masses, averaged over each edge's carriers at 300 K", "program": "The DFT code and BoltzTraP2 26.3.1", "known_error": "We have no test on bands as narrow as its holes', whose masses depend strongly on the functional, and whose real carriers often hop as small polarons, while in our tests the electrons' masses of 12 semiconductors were 8% off HSE06's."}, "notes": ["A carrier's mass is the harmonic mean over directions.", "The distance to the next band is the least at one k-point, among the states within 0.1 eV of the edge.", "The remaining notes are on the crystal's structure and ground state.", "The gap in r²SCAN is typically 20 to 30% too narrow, by our tests."], "values": {"electron_mass_mₑ": 1.0, "electron_masses_by_direction_mₑ": {"in the ab plane": 0.9, "along c": 1.4}, "electron_density_of_states_mass_mₑ": 1.0, "effective_density_of_conduction_states_at_300_K_per_cm3": 2.5e+19, "conduction_bottom_at": "Γ", "distance_to_the_next_conduction_band_eV": 0.32, "hole_mass_mₑ": 7.5, "hole_masses_by_direction_mₑ": {"in the ab plane": 7.1, "along c": 8.6}, "hole_density_of_states_mass_mₑ": 8.9, "effective_density_of_valence_states_at_300_K_per_cm3": 6.6e+20, "valence_top_at": "M", "distance_to_the_next_valence_band_eV": 0.0}, "structure": {"cell": {"a": 8.476, "c": 4.795}, "sites": [["Sc", "3e", 0.3742, 0, 0], ["Sc", "3f", 0.7096, 0, 0.5], ["Se", "1a", 0, 0, 0], ["Se", "2d", "1/3", "2/3", 0.4982], ["O", "6g", 0.0861, 0.201, 0.2087], ["O", "6g", 0.1336, 0.5844, 0.2846], ["O", "6g", 0.2268, 0.4654, 0.7129]], "relaxed_in": "r²SCAN", "starting_structure": "a guess, made by putting other elements into another crystal's structure, and relaxing or resizing it with learned potentials"}, "ground_state": {"method": "r²SCAN", "program": "dft", "energy_above_hull_meV_per_atom": 31, "magnetic_order": "none"}, "run_times": {"this_property": ["r²SCAN single point with band energies, 5 runs (27 atoms, 36 k-points): from 13 s (bands at 31 k-points) to 80 s (bands at 320 k-points) on 16 vCPUs (AMD EPYC), summing to 3.9 min.", "BoltzTraP2, band interpolation and Boltzmann transport (27 atoms, 9 bands, 274 irreducible k-points): 6 s on 4 vCPUs (Intel Xeon).", "Together these used 63 vCPU-minutes."]}}